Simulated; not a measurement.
{"formula": "K2ZrH6", "space_group": "Ama2", "property": "elastic stiffness", "method": {"name": "r²SCAN, from the stresses under strains of about 1% with the atoms relaxed, at 0 K", "program": "dft", "known_error": "In our tests of r²SCAN on semiconductors and insulators without moments, the bulk modulus was typically 6% from the measured one (167 crystals), and the shear modulus 4%, mostly too high (57)."}, "notes": ["The constants are the independent ones, in Voigt's notation, with x along a and y in the plane of a and b.", "The first three moduli are a polycrystal's, as Hill's means of Reuss's and Voigt's bounds, and they give the sound speeds and the Debye temperature. The hydrostatic bulk modulus is a single crystal's, in the limit of zero pressure. The minimum conductivity is Cahill's estimate of what vibrations alone would carry in the same solid fully disordered, at high temperature, and isn't the crystal's.", "An elastically stable crystal can still have unstable vibrations.", "The remaining notes are on the crystal's structure and ground state.", "The gap in r²SCAN is typically 20 to 30% too narrow, by our tests."], "caution": "The crystal's structure or ground state is in some doubt; see the notes after the results.", "structure": {"cell": {"a": 6.399, "b": 11.488, "c": 6.448}, "sites": [["K", "8c", 0.0034, 0.163, 0], ["Zr", "4b", 0.25, 0.4611, 0.0308], ["H", "4a", 0, 0, 0.3154], ["H", "4b", 0.25, 0.3155, 0.1827], ["H", "4b", 0.25, 0.3284, 0.8329], ["H", "4b", 0.25, 0.4866, 0.3325], ["H", "8c", 0.0518, 0.0941, 0.5938]], "relaxed_in": "r²SCAN", "starting_structure": "a guess, made by putting other elements into another crystal's structure, and relaxing or resizing it with learned potentials"}, "values": {"bulk_modulus_GPa": 35.2, "shear_modulus_GPa": 21.2, "young_modulus_GPa": 53.1, "poisson_ratio": 0.25, "elastically_stable": true, "elastic_constants_GPa": {"C11": 103, "C12": 20.0, "C13": 13.7, "C22": 55.9, "C23": 19.2, "C33": 60.8, "C44": 22.9, "C55": 12.6, "C66": 21.4}, "density_g_per_cm3": 2.46, "hydrostatic_bulk_modulus_GPa": 34.3, "bulk_modulus_bounds_GPa": [34.3, 36.1], "shear_modulus_bounds_GPa": [20.0, 22.5], "universal_anisotropy_index": 0.68, "bulk_over_shear_modulus": 1.66, "young_moduli_along_x_y_z_GPa": [94.8, 47.4, 53.7], "linear_compressibilities_along_x_y_z_per_TPa": [5.9, 11.9, 11.4], "longitudinal_sound_speed_km_per_s": 5.08, "transverse_sound_speed_km_per_s": 2.94, "mean_sound_speed_km_per_s": 3.26, "debye_temperature_K": 411, "minimum_lattice_thermal_conductivity_W_per_m_K": 1.1}, "ground_state": {"method": "r²SCAN", "program": "dft", "energy_above_hull_meV_per_atom": 9, "magnetic_order": "none"}, "notes_on_the_results": {"notes": ["The remaining notes are on the crystal's structure and ground state.", "The crystal's relaxation began in space group Cc with 18 atoms in the primitive cell, and ended within 0.03 Å of the higher symmetry of space group Ama2.", "The crystal lies 9 meV per atom above another structure of this formula, one from our own calculations in space group P-62m."]}, "run_times": {"this_property": ["r²SCAN relaxation in a fixed cell for the elastic constants, 7 runs (18 atoms, 96 k-points): from 8 s (1 step) to 19 s (4 steps) on 16 vCPUs (Intel Xeon), summing to 91 s."]}}